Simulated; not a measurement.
{"formula": "Rh2O2F3", "space_group": "C2/c", "property": "Bader charges", "method": {"name": "r²SCAN, with Bader's analysis of the density", "program": "our DFT code", "known_error": "In our tests on over 100 crystals, our DFT code's and VASP's mean charges of an element differed by 0.01 e in the median, and by about 0.3 e at most, in perchlorates, where our DFT code's match a calculation with all the electrons."}, "notes": ["A Bader charge is not an oxidation state: in a salt it's usually smaller, and in an alloy it also counts how the atoms share the space.", "Our own script averages the atoms' charges, and gives any maximum of the density on a bond between two like atoms of a non-metal or metalloid to those atoms.", "Electrons between the atoms, as in an electride, count as an atom's unless the density has a maximum there.", "The remaining notes are on the crystal's structure and ground state.", "Without a U, r²SCAN can turn an insulating oxide or halide with moments into a metal.", "r²SCAN can give a metal moments that are too large, or that the real one lacks, and can choose the wrong order."], "caution": "The crystal's structure or ground state is in some doubt; see the notes after the results.", "structure": {"cell": {"a": 12.363, "b": 4.679, "c": 5.409, "beta": 100.94}, "sites": [["Rh", "8f", 0.1516, 0.2404, 0.2911], ["O", "8f", 0.2018, 0.092, 0.632], ["F", "4e", 0, 0.0676, 0.25], ["F", "8f", 0.0978, 0.4167, 0.951]], "relaxed_in": "r²SCAN", "starting_structure": "a guess, made by putting other elements into another crystal's structure, and relaxing or resizing it with learned potentials"}, "values": {"mean_charges_e": {"Rh": 1.71, "O": -0.81, "F": -0.6}, "mean_basin_volumes_Å3": {"Rh": 11.2, "O": 10.1, "F": 11.4}}, "ground_state": {"method": "r²SCAN", "program": "our DFT code", "energy_above_hull_meV_per_atom": 0, "magnetic_order": "antiferromagnetic", "kind_of_order_is_decided_in_this_method": false}, "notes_on_the_results": {"notes": ["The remaining notes are on the crystal's structure and ground state.", "The magnetic order is undecided, since the lowest states are too close to rank with confidence."]}, "run_times": {"this_property": ["Our DFT code, r²SCAN single point with Bader charges (28 atoms, 336 k-points, spin-polarised): 54 s on 16 vCPUs (AMD EPYC)."]}}